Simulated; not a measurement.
{"reaction": "Hf(CH3O)4 + HCOOH → Hf(CH3O)3(HCOO) + CH3OH", "what": "Protolysis in the gas: the HCOO of HCOOH takes the place of CH3O on Hf, and that leaves with its H.", "abbreviations": {"HCOO": "formate"}, "about": "One reaction of two uncharged molecules in the gas. The first is a precursor for atomic layer or chemical vapour deposition, a fragment of one or the product of its earlier exchanges, and the other a co-reactant, etchant, by-product or radical that it may meet. Such reactions run where doses overlap, and are only analogues of those on a surface. The reaction was listed by rule, so the same pair may react faster in another way, and its molecules may never have been made. Each is taken as a monomer, though some, such as BH3 and many of Al's, dimerise. Formulas show which atoms are joined, and no multiple bonds.", "method": {"program": "PySCF 2.15.1, in Gaussian basis sets with density fitting. Elements beyond Kr have scalar-relativistic core potentials, and lighter ones no relativity.", "search": "The learned potential OrbMol-v2 searched each molecule's shapes, conformers and spins. It sought the path from random guesses with the bonds half made, and by drawing the free molecules together, and followed each saddle down on both sides. Isomers of one complex are taken to interconvert freely.", "structures": "The lowest few forms of each molecule and the lowest path's saddles were relaxed in ωB97X-D3(BJ), in def2-TZVP with def2-SVP on C and H. So were that path's intermediates, and the reactants' complex and the deepest one where the potential binds them by over 34 kJ/mol, in one whole spin. That functional also gave the harmonic vibrations (by finite differences), the dipoles, the Mayer bond orders and the Hirshfeld charges, whose free atoms are spherical, spin-restricted Hartree–Fock ones.", "energies": "Single points on those structures in def2-TZVPD, with no counterpoise correction. ωB97M-V is the main method, and each molecule has the spin that is lowest in it. Open shells are unrestricted, and so is a singlet saddle, pair's complex or molecule with a partly filled d shell, where ωB97X-D3(BJ) finds that lower. Those states were tested for stability only in that functional, from which the others start. The d⁰ molecules of Cr, Ru and Os were tested too, unless a doubt says otherwise, but are taken as open shells only where all four functionals prefer that by 8 kJ/mol or more, since exact exchange favours it. Other singlet molecules are restricted and untested. r²SCAN has no exact exchange, and usually puts barriers too low. Spin–orbit coupling is left out, but for the levels of free O, OH and halogen atoms, which are from separate first-order PBE0 runs in our DFT code.", "CCSD(T)": "On restricted Hartree–Fock orbitals with a frozen core, in def2-TZVPP, plus MP2's change on going to def2-QZVPP. It isn't extrapolated to a complete basis. Transition metals' outer s and p shells, and the d shells of Ga to Br and In to I, are correlated in these valence bases with no counterpoise correction, which overbinds their saddles and complexes (by up to 26 kJ/mol, or 39%, in a few tests in MP2).", "thermal_terms": "Ideal gases at 1 bar, of rigid rotors with unscaled harmonic vibrations, each in one conformer. The entropy of modes under about 100 cm⁻¹ is damped by Grimme's formula. All the methods share these terms.", "rates": "Transition-state theory from the free reactants over each saddle, with Eckart's tunnelling. That is in series with their meeting, as hard spheres 5 Å across, and with the products' parting, by detailed balance with such a meeting (or for a single product, with its falling apart at kT/h). They're forward rates, in the limit of high pressure, with any complex in a steady state. An error of 10 kJ/mol changes one eightfold at 300 °C. The shared entropies' error can be tenfold too, and isn't in the spread."}, "known_errors": ["Against measurements on small molecules, ωB97M-V missed three of our five marks. Its reaction enthalpies are off by 7 kJ/mol on average (8%) in 27 cases with no transition metal, which passed, and by 20 (24%) in 14 with one, which missed. Its 16 rates of abstraction are off threefold on average, which passed. Its 12 other rates are off twentyfold, and their changes between like cases by 106%, which missed. The worst are its only two of transition metals: Ti(NMe2)4 with NH3 is ten million times too slow, for no known reason, and Fe(CO)4 with H2, which changes spin, 20,000 times too fast. Its 20 activation energies are off by 7 kJ/mol (42%), which missed. In that order CCSD(T), which lacks that Ti case, is off by 6%, 16%, elevenfold, eightfold and 21%. Four more cases have no calculated rate. Nearly all the rates are of silanes and germanes, and none is of Mo, W, Ru, Rh or Ir, nor of an exchange between centres, a silylation, an addition to an oxo or a transfer of O.", "In 47 random cases with a rate, most of them small, a separate search from other random starts gave one over ten times higher in 1 (2%), by 300,000 times, and over ten times lower in 2.", "DFT refines only the potential's lowest saddle for a stage, unless that fails. "], "molecules": {"Hf(CH3O)4": {"spin": "singlet", "reacting_bonds": ["Hf–O 1.93 Å, order 0.98"], "charges_e": ["Hf +0.88"], "dipole_D": 0.02, "symmetry_number": 12}, "HCOOH": {"spin": "singlet", "reacting_bonds": ["H–O 0.97 Å, order 0.95"], "dipole_D": 1.52, "symmetry_number": 1}, "Hf(CH3O)3(HCOO)": {"spin": "singlet", "reacting_bonds": ["Hf–O 2.23 Å, order 0.51; summed over that group's 2 donor atoms, 0.93"], "charges_e": ["Hf +0.84"], "dipole_D": 0.76, "symmetry_number": 1}, "CH3OH": {"spin": "singlet", "reacting_bonds": ["H–O 0.96 Å, order 0.98"], "dipole_D": 1.78, "symmetry_number": 1}}, "reaction_enthalpy_at_298_K_kJ_mol": {"ωB97M-V": -34.1, "PW6B95-D3(BJ)": -31.2, "PBE0-D3(BJ)": -30.6, "r²SCAN-D4": -34.6, "CCSD(T)": -36.0, "range": "5.4 kJ/mol, 16% of their mean size", "signs": "agree"}, "of_which_zero_point_kJ_mol": 0.8, "reaction_entropy_at_298_K_J_mol_K": -1.0, "ωB97M-V_reaction_free_energy_at_1_bar_kJ_mol": {"100 °C": -34.3, "200 °C": -35.2, "300 °C": -36.2, "400 °C": -37.4}, "paths": [{"whole_spin": "singlet", "tries": 88, "path": "The lowest found. A lower one may exist.", "stages": [{"no_barrier": "On the potential the free reactants can fall together into the products' complex with no barrier. ωB97X-D3(BJ) single points at 29 places on that approach, from +3 to -109 kJ/mol over those molecules in their lowest spins, show none over 4 kJ/mol, though one between two of them wouldn't show, and that functional and basis tend to bind more than ωB97M-V does."}], "lowest_complexes_found": [{"what": "the products' complex", "enthalpy_over_the_free_reactants_at_298_K_kJ_mol": {"ωB97M-V": -107.8, "PW6B95-D3(BJ)": -96.7, "PBE0-D3(BJ)": -94.7, "r²SCAN-D4": -105.4, "range": "13.1 kJ/mol, 13% of their mean size", "signs": "agree"}, "entropy_at_298_K_J_mol_K": -160.6, "parting": ["Hf–O 2.34 Å, order 0.34", "H–O 3.40 Å, order 0.00"], "forming": ["Hf–O 2.27 Å, order 0.47; summed over that group's 2 donor atoms, 0.91", "H–O 0.97 Å, order 0.91"], "charge_on_the_first_reactants_atoms_e": 0.08}]}], "rates": {"no_saddle": "The methods enter only by the reaction's free energy, so their agreement says nothing of the rate's error.", "°C": [100, 200, 300, 400], "log10_rate_constant_cm3_per_molecule_and_s": {"hard spheres": [-9.5, -9.4, -9.4, -9.3]}, "ωB97M-V_log10_chance_per_collision": [0.0, 0.0, 0.0, 0.0], "ωB97M-V_limited_at_300_°C_by": "the reactants' meeting, so this is only a ceiling, and the need to line up can make the real rate far lower"}, "run_times": ["search over shapes, conformers and spins, with the learned potential OrbMol-v2, 4 runs (5 to 21 atoms): 12 to 85 s each on 4 vCPUs (AMD EPYC).", "ωB97X-D3(BJ) relaxations and vibrations, and single points in four functionals, in PySCF (21 atoms): 1,650 s on 8 vCPUs (AMD EPYC).", "ωB97X-D3(BJ) relaxations and vibrations, and single points in four functionals, in PySCF, 2 runs (5 to 6 atoms): 31 to 63 s each on 4 vCPUs (AMD EPYC).", "ωB97X-D3(BJ) relaxations and vibrations, and single points in four functionals, in PySCF (20 atoms): 1,651 s on 16 vCPUs (Intel Xeon).", "search for a reaction's path, with the learned potential OrbMol-v2 (26 atoms): 949 s on 16 vCPUs (AMD EPYC).", "ωB97X-D3(BJ) single points along a path, in PySCF (26 atoms): 813 s on 16 vCPUs (AMD EPYC).", "ωB97X-D3(BJ) relaxation of a complex, its vibrations, and single points in four functionals, in PySCF, 2 runs (26 atoms): 3,860 to 4,375 s each on 16 vCPUs (AMD EPYC, Intel Xeon).", "CCSD(T) in a triple-zeta basis, and MP2 in that and a quadruple-zeta one, in PySCF, 2 runs (20 to 21 atoms): 6,277 to 7,829 s each on 32 vCPUs (AMD EPYC, Intel Xeon).", "CCSD(T) in a triple-zeta basis, and MP2 in that and a quadruple-zeta one, in PySCF, 2 runs (5 to 6 atoms): 21 to 26 s each on 4 vCPUs (AMD EPYC)."]}